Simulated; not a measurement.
{"formula": "RbCmO2", "space_group": "R-3m", "property": "Bader charges", "method": {"name": "r²SCAN, with Bader's analysis of the density", "program": "our DFT code", "known_error": "In our tests on over 100 crystals, our DFT code's and VASP's mean charges of an element differed by 0.01 e in the median, and by about 0.3 e at most, in perchlorates, where our DFT code's match a calculation with all the electrons."}, "notes": ["A Bader charge is not an oxidation state: in a salt it's usually smaller, and in an alloy it also counts how the atoms share the space.", "Our own script averages the atoms' charges, and gives any maximum of the density on a bond between two like atoms of a non-metal or metalloid to those atoms.", "The values leave out spin–orbit coupling.", "The remaining notes are on the crystal's structure and ground state.", "Nearly all the compounds of Cm from which the hull is built are copies of like elements' compounds, so a missing competing phase is likelier than usual.", "A non-collinear magnetic order, of which none was calculated, may be lower.", "The gap in r²SCAN is typically 20 to 30% too narrow, by our tests.", "With spin–orbit coupling a gap in r²SCAN is usually too narrow, so it needn't be nearer the real one than the gap without.", "r²SCAN can choose the wrong magnetic order, or give one to a crystal that really has none."], "values": {"mean_charges_e": {"Rb": 0.8, "Cm": 2.01, "O": -1.41}, "mean_basin_volumes_Å3": {"Rb": 24.0, "Cm": 18.0, "O": 15.8}}, "structure": {"cell": {"a": 3.604, "c": 19.642}, "sites": [["Rb", "3a", 0, 0, 0], ["Cm", "3b", 0, 0, 0.5], ["O", "6c", 0, 0, 0.2272]], "relaxed_in": "r²SCAN", "starting_structure": "a guess, made by putting other elements into another crystal's structure, with its cell estimated from like compounds, by learned potentials and a fit to DFT's volumes"}, "ground_state": {"method": "r²SCAN", "program": "our DFT code", "energy_above_hull_meV_per_atom": 0, "magnetic_order": "antiferromagnetic"}, "run_times": {"this_property": ["Our DFT code, r²SCAN single point with Bader charges (8 atoms, 400 k-points, spin-polarised): 26 s on 16 vCPUs (Intel Xeon)."]}}